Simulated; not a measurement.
{"formula": "Tc(SeO3)2", "space_group": "P2_1/c", "property": "effective masses", "method": {"name": "r²SCAN without spin–orbit coupling or phonons, as the bare bands' conductivity masses, averaged over each edge's carriers at 300 K", "program": "The DFT code and BoltzTraP2 26.3.1"}, "notes": ["A carrier's mass is the harmonic mean over directions.", "The distance to the next band is the least at one k-point, among the states within 0.1 eV of the edge.", "The moments are held in their order, which a real crystal may have lost at 300 K. Another order, even of nearly the same energy, can halve or double a heavy mass.", "The remaining notes are on the crystal's structure and ground state.", "r²SCAN can choose the wrong magnetic order, or give one to a crystal that really has none."], "caution": "Some of these results are doubtful; see the notes after them.", "structure": {"cell": {"a": 5.265, "b": 7.145, "c": 9.184, "beta": 124.1}, "sites": [["Tc", "2a", 0, 0, 0], ["Se", "4e", 0.3115, 0.1748, 0.7991], ["O", "4e", 0.1979, 0.0968, 0.2452], ["O", "4e", 0.303, 0.7123, 0.5928], ["O", "4e", 0.2874, 0.1612, 0.9786]], "relaxed_in": "r²SCAN", "starting_structure": "a guess, made by putting other elements into another crystal's structure, and relaxing or resizing it with learned potentials"}, "values": {"electron_mass_mₑ": 9.4, "electron_masses_by_direction_mₑ": {"at 25° from the normal to the bc plane": 5.8, "along b": 9.2, "at 6° from [10−1]": 26}, "electron_density_of_states_mass_mₑ": 12, "effective_density_of_conduction_states_at_300_K_per_cm3": 1.1e+21, "distance_to_the_next_conduction_band_of_its_spin_eV": 0.0, "hole_mass_mₑ": 3.4, "hole_masses_by_direction_mₑ": {"at 18° from the normal to the bc plane": 1.9, "along b": 3.6, "at 18° from c": 13}, "hole_density_of_states_mass_mₑ": 3.3, "effective_density_of_valence_states_at_300_K_per_cm3": 1.5e+20, "distance_to_the_next_valence_band_of_its_spin_eV": 0.13}, "ground_state": {"method": "r²SCAN", "program": "dft", "energy_above_hull_meV_per_atom": 0, "magnetic_order": "antiferromagnetic"}, "notes_on_the_results": {"notes": ["Two bands of one spin meet at the conduction bottom, to within 5 meV.", "The gap of these bands, 1.72 eV, is well under HSE06's, 3.04, so their edges may be other states than the real ones, or have other shapes.", "The magnetic cell is twice as large as the crystal's primitive cell. That folds the bands, so the next band can be the same one, brought from another wavevector.", "The remaining notes are on the crystal's structure and ground state.", "Without a U, the gap in r²SCAN of a compound with moments on an open d shell can be several times too narrow."], "on_the_method": {"known_error": "We have no test on magnets or on bands as narrow as its electrons' and holes', whose masses depend strongly on the functional, and whose real carriers often hop as small polarons."}}, "run_times": {"this_property": ["r²SCAN single point with band energies, 5 runs (36 atoms, 72 k-points, spin-polarised): from 76 s (bands at 32 k-points) to 4.5 min (bands at 222 k-points) on 16 vCPUs (Intel Xeon), summing to 16 min.", "BoltzTraP2, band interpolation and Boltzmann transport (36 atoms, 20 bands, 431 irreducible k-points): 5 s on 4 vCPUs (Intel Xeon).", "Together these used 4.3 vCPU-hours."]}}